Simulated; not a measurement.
{"series": "The size of Cu on a site of Hf in crystals with a gap, at the charge -3", "what_changes": "the host", "about": "These values are gathered from the members' own records, and the series may have further members that aren't given here. A pair of members is compared in the methods that have both. The methods disagree on it if two put it in opposite orders, each by more than any stated margin, and it's otherwise too close to tell if one is within that margin. Signs are counted likewise. A percentage is null where the mean size is within the margin. Agreement between methods doesn't show that they're right.", "quantities": [{"quantity": "the relaxation volume with the Fermi level tied to the valence band's edge, in Å³", "methods_and_checks": ["Plane-wave PAW DFT, from supercells' stresses, with each method on its own lattice. Against measurements, and as a share of their mean size, HSE06 missed the volumes of 12 dopants in Si, Ge, GaAs and diamond by 20% on average, the pressure shifts of 16 levels in Si, Ge, GaAs and InP by 19%, and the traceless dipoles of 6 defects in Si and diamond by 26%, with every clear sign right. Most of those levels' shifts are largely the band's own. No other host was checked, and so no oxide or nitride."], "members": [{"member": "monoclinic HfO2", "HSE06": 8.6, "DD-r²SCAN": 9.8, "r²SCAN": 10.0}, {"member": "polar Hf0.5Zr0.5O2 with its cations ordered", "HSE06": 8.5, "DD-r²SCAN": 8.1, "r²SCAN": 8.4}, {"member": "zircon-type HfSiO4", "HSE06": 10.5, "DD-r²SCAN": 9.6, "r²SCAN": 9.3}], "agreement": {"margin": 0.7, "all methods": {"on_each_member's_sign": {"agree": 3, "disagree": 0}, "on_each_pair's_order": {"agree": 1, "disagree": 0, "too_close_to_tell": 2}}, "DD-r²SCAN against HSE06": {"on_each_member's_sign": {"agree": 3, "disagree": 0}, "on_each_pair's_order": {"agree": 1, "disagree": 0, "too_close_to_tell": 2}, "mean_difference": -0.0333, "mean_absolute_difference_as_percent_of_the_mean_size": 9.1, "mean_absolute_difference_in_changes_between_members_as_percent_of_their_mean_size": 105.0}, "r²SCAN against HSE06": {"on_each_member's_sign": {"agree": 3, "disagree": 0}, "on_each_pair's_order": {"agree": 1, "disagree": 0, "too_close_to_tell": 2}, "mean_difference": 0.0333, "mean_absolute_difference_as_percent_of_the_mean_size": 9.8, "mean_absolute_difference_in_changes_between_members_as_percent_of_their_mean_size": 130.0}}}]}